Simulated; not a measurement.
{"series": "Ordered monolayers: R = pentafluorophenyl; bare RuAl(110); 3.19 molecules per nm²", "what_changes": "the head", "about": "These values are gathered from the members' own records, and the series may have further members that aren't given here. A pair of members is compared in the methods that have both. The methods disagree on it if two put it in opposite orders, each by more than any stated margin, and it's otherwise too close to tell if one is within that margin. Signs are counted likewise. A percentage is null where the mean size is within the margin. Agreement between methods doesn't show that they're right.", "quantities": [{"quantity": "the energy of the equation, per molecule, in eV", "methods_and_checks": ["Plane-wave PAW DFT in VASP 6.6.1, at 0 K with no vibrations. rev-vdW-DF2 relaxed the structures, and r²SCAN+rVV10, optB88-vdW and BEEF-vdW are single points on those. These calculations missed our marks against measured monolayers, as their changes of work function are off by 69 to 87%, mostly too negative, and their energies are unchecked. A second, harder search of 55 random layers found a packing over 0.1 eV lower for 3 of them, by up to 0.3 eV (16%). It moved their changes of work function, which depend strongly on the packing, by about 0.14 eV (12%) on average, and by up to 1.6 eV."], "members": [{"member": "R–COOH → RCOO* + ½ H₂", "rev-vdW-DF2": -1.76, "r²SCAN+rVV10": -1.87, "optB88-vdW": -2.01, "BEEF-vdW": -1.5}, {"member": "R–PO(OH)₂ → RPO₃H* + ½ H₂", "rev-vdW-DF2": -2.3, "r²SCAN+rVV10": -2.48, "optB88-vdW": -2.59, "BEEF-vdW": -1.89}, {"member": "R–SH → RS* + ½ H₂", "rev-vdW-DF2": -2.24, "r²SCAN+rVV10": -2.46, "optB88-vdW": -2.34, "BEEF-vdW": -1.86}], "agreement": {"margin": 0.1, "all methods": {"on_each_member's_sign": {"agree": 3, "disagree": 0}, "on_each_pair's_order": {"agree": 2, "disagree": 0, "too_close_to_tell": 1}}, "r²SCAN+rVV10 against rev-vdW-DF2": {"on_each_member's_sign": {"agree": 3, "disagree": 0}, "on_each_pair's_order": {"agree": 2, "disagree": 0, "too_close_to_tell": 1}, "mean_difference": -0.17, "mean_absolute_difference_as_percent_of_the_mean_size": 8.1, "mean_absolute_difference_in_changes_between_members_as_percent_of_their_mean_size": 20.4}, "optB88-vdW against rev-vdW-DF2": {"on_each_member's_sign": {"agree": 3, "disagree": 0}, "on_each_pair's_order": {"agree": 2, "disagree": 0, "too_close_to_tell": 1}, "mean_difference": -0.213, "mean_absolute_difference_as_percent_of_the_mean_size": 10.2, "mean_absolute_difference_in_changes_between_members_as_percent_of_their_mean_size": 35.2}, "BEEF-vdW against rev-vdW-DF2": {"on_each_member's_sign": {"agree": 3, "disagree": 0}, "on_each_pair's_order": {"agree": 2, "disagree": 0, "too_close_to_tell": 1}, "mean_difference": 0.35, "mean_absolute_difference_as_percent_of_the_mean_size": 16.7, "mean_absolute_difference_in_changes_between_members_as_percent_of_their_mean_size": 27.8}}}, {"quantity": "the change of work function, in eV", "methods_and_checks": ["Plane-wave PAW DFT in VASP 6.6.1, at 0 K with no vibrations. rev-vdW-DF2 relaxed the structures, and r²SCAN+rVV10, optB88-vdW and BEEF-vdW are single points on those. These calculations missed our marks against measured monolayers, as their changes of work function are off by 69 to 87%, mostly too negative, and their energies are unchecked. A second, harder search of 55 random layers found a packing over 0.1 eV lower for 3 of them, by up to 0.3 eV (16%). It moved their changes of work function, which depend strongly on the packing, by about 0.14 eV (12%) on average, and by up to 1.6 eV."], "members": [{"member": "R–COOH → RCOO* + ½ H₂", "rev-vdW-DF2": 0.24, "r²SCAN+rVV10": 0.19, "optB88-vdW": 0.3, "BEEF-vdW": 0.39}, {"member": "R–PO(OH)₂ → RPO₃H* + ½ H₂", "rev-vdW-DF2": -0.33, "r²SCAN+rVV10": -0.39, "optB88-vdW": -0.29, "BEEF-vdW": -0.19}, {"member": "R–SH → RS* + ½ H₂", "rev-vdW-DF2": 0.26, "r²SCAN+rVV10": 0.21, "optB88-vdW": 0.31, "BEEF-vdW": 0.41}], "agreement": {"margin": 0.3, "all methods": {"on_each_member's_sign": {"agree": 0, "disagree": 0, "too_close_to_tell": 3}, "on_each_pair's_order": {"agree": 2, "disagree": 0, "too_close_to_tell": 1}}, "r²SCAN+rVV10 against rev-vdW-DF2": {"on_each_member's_sign": {"agree": 1, "disagree": 0, "too_close_to_tell": 2}, "on_each_pair's_order": {"agree": 2, "disagree": 0, "too_close_to_tell": 1}, "mean_difference": -0.0533, "mean_absolute_difference_as_percent_of_the_mean_size": null, "mean_absolute_difference_in_changes_between_members_as_percent_of_their_mean_size": 1.7}, "optB88-vdW against rev-vdW-DF2": {"on_each_member's_sign": {"agree": 0, "disagree": 0, "too_close_to_tell": 3}, "on_each_pair's_order": {"agree": 2, "disagree": 0, "too_close_to_tell": 1}, "mean_difference": 0.05, "mean_absolute_difference_as_percent_of_the_mean_size": null, "mean_absolute_difference_in_changes_between_members_as_percent_of_their_mean_size": 3.4}, "BEEF-vdW against rev-vdW-DF2": {"on_each_member's_sign": {"agree": 0, "disagree": 0, "too_close_to_tell": 3}, "on_each_pair's_order": {"agree": 2, "disagree": 0, "too_close_to_tell": 1}, "mean_difference": 0.147, "mean_absolute_difference_as_percent_of_the_mean_size": null, "mean_absolute_difference_in_changes_between_members_as_percent_of_their_mean_size": 1.7}}}]}